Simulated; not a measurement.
{"material": "P-4m2 InGaP₂(001) [zincblende (100)] on I4mm Pb₂ZrTiO₆(110) [perovskite (100)]", "family": "junctions of semiconductors and insulators", "design": {"substrate": "Pb2ZrTiO6", "film": "InGaP2", "fit": 1}, "method": "One abrupt interface between two stoichiometric slabs in vacuum, at 0 K, with the film strained to the substrate. Indices are on the axes of each space group's standard setting. Each crystal was relaxed beforehand in r²SCAN+rVV10 in VASP. The learned potential PET-MAD ranked its faces and endings, and with D3 chose the arrangement, and but for magnetic metals and some other magnets set the film's thinning and inner displacements and each slab's far face, which DFT holds as they are. r²SCAN+rVV10 in our DFT code (PAW, 480 eV, dipole correction) relaxed up to 6 Å on each side of the interface, and the same atoms of each slab alone, for up to three pairs of endings. The values are those of the pair with the highest work of separation less the cost of its two cuts, which is the potential's less what the bare slabs gain in DFT. Band edges are those of the unstrained bulk crystals in HSE06, plus any spin–orbit shift, lined up by the atoms' potentials in each slab's middle, and followed to the interface along any field there. The spin–orbit shifts of Pb₂ZrTiO₆ are HSE06's own, on that build. They're how far the whole zone's edges move, against the mean potential, when the coupling is turned on. The spin–orbit shifts of InGaP₂ are from r²SCAN in VASP.", "check_against_measurements": {"summary": "The valence offsets were compared with published measurements on 103 pairs, whatever face was measured, and the conduction offsets on 40, many of them derived from measured gaps. They were 0.91 and 0.93 eV off (root mean square). Half of the valence offsets were within 0.38 eV, but 19 missed by over 1 eV, and the worst by 3.9 eV. Sorted afterwards, those with a face that is said to be made neutral by a partly filled plane, or with a warning of a field, did no better than predicting no change, and those with a gap of over 6 eV were about 1.2 eV off. The work and the dipole are unchecked. About a fifth of the library was added after this comparison: most of its magnets, ordered alloys and semimetals, every crystal of over 24 atoms, and those with Pr, Nd or a noble gas.", "properties": {"valence offset": {"bar": "missed, with a mean error in a change of 0.92 eV, against a bar of 0.35 and 1.76 for predicting no change", "least_change_taken_as_resolved": "0.95 eV"}, "conduction offset": {"bar": "missed, with a mean error in a change of 0.70 eV, against a bar of 0.35 and 1.42 for predicting no change", "least_change_taken_as_resolved": "0.95 eV"}}}, "known_limit": "Our DFT code often warns that a k-mesh, which is shifted off Γ, lacks the crystal's symmetry. For 107 bulk crystals with that warning, the HSE06 gaps were within 0.1 eV of VASP's. Its effect on the slabs is untested.", "warnings": ["Under this face, InGaP₂'s ordered cell has planes with unlike shares of In and Ga, where a random alloy's are alike. So its bare levels and the values belong to this ordering and ending, and needn't be the alloy's.", "Pb₂ZrTiO₆ is a small ordered cell, which stands for a crystal whose mixed atoms are usually disordered. Its gap and band edges may differ from a random one's by a few tenths of an eV.", "InGaP₂ is a small ordered cell, which stands for a crystal whose mixed atoms are usually disordered. Its gap and band edges may differ from a random one's by a few tenths of an eV.", "Nothing tests how far the two crystals would react in time, or whether this interface could be grown. Other faces, endings or oxygen contents can give very different values."], "caution": "Some of these results are doubtful; see the notes after them.", "substrate": {"formula": "Pb2ZrTiO6", "space_group": "I4mm", "lattice_lengths_A": [5.683, 5.683, 8.287], "face": "(110)", "cells_in_the_ending": 1, "outer_planes_before_relaxing": "ZrTiO₄, Pb₂O₂ at 2.0 Å", "on_the_relaxed_bare_face": "each element's outermost atom lies at a depth of 0.0 Å for O, 0.1 Å for Zr, 0.2 Å for Ti and 1.7 Å for Pb", "hse06_gap_eV": 3.11, "r2scan_rvv10_gap_without_spin_orbit_coupling_eV": 2.58, "spin_orbit_coupling_included": true, "bare_ionisation_energy_eV": 5.81, "bare_electron_affinity_eV": 2.7}, "film": {"formula": "InGaP2", "space_group": "P-4m2", "lattice_lengths_A": [3.985, 3.985, 5.709], "face": "(001)", "cells_in_the_ending": 2, "outer_planes_before_relaxing": "Ga, P₂ at 1.3 Å, In₂ at 2.9 Å", "on_the_relaxed_bare_face": "each element's outermost atom lies at a depth of 0.0 Å for Ga, 0.1 Å for P and 1.7 Å for In", "note": "The lattice lengths are the unstrained crystal's, and the bare levels the strained film's.", "hse06_gap_eV": 1.78, "r2scan_rvv10_gap_without_spin_orbit_coupling_eV": 1.39, "spin_orbit_coupling_included": true, "bare_ionisation_energy_eV": 5.44, "bare_electron_affinity_eV": 3.66}, "fit": "2 cells of InGaP₂(001) on 1 of Pb₂ZrTiO₆(110), with [110] along [1-11], in 33.3 Å² and 82 atoms; the film is strained by +4.0% and +0.9% in the plane and −2.5% along its normal", "values": {"valence_offset_eV": 1.34, "conduction_offset_eV": 0.0, "work_of_separation_J_per_m2": 1.28, "shortest_distance_across_A": 1.88, "interface_dipole_eV": 0.96, "alignment": "between types I and II, as the two conduction edges are nearly level"}, "standard_errors": {}, "definitions": {"valence_offset_eV": "The film's valence edge less the substrate's.", "conduction_offset_eV": "The film's conduction edge less the substrate's.", "work_of_separation_J_per_m2": "The energy to part the interface into two relaxed slabs, with the film still strained.", "shortest_distance_across_A": "The shortest distance between an atom of the substrate and one of the film.", "interface_dipole_eV": "How far joining raises the film's levels against the substrate's, from where a common vacuum level puts them."}, "search": ["the learned potential PET-MAD, with D3's dispersion, relaxed 32 placings of 4 pairs of endings, and has a work of separation of 1.30 J/m² for this one", "Pb₂ZrTiO₆ ends, before relaxing and in one cell of its face, in ZrTiO₄, Pb₂O₂ at 2.0 Å", "InGaP₂(001) is made neutral by a partly filled outer plane, and ends, before relaxing and in 2 cells of its face, in Ga, P₂ at 1.3 Å, In₂ at 2.9 Å", "Pb₂ZrTiO₆'s indices are on its ordered cell's axes, and its (110) is the (100) face of its parent perovskite", "InGaP₂'s indices are on its ordered cell's axes, and its (001) is the (100) face of its parent zincblende"], "other_endings": ["in the same DFT with InGaP₂ ending in In, P₂ at 1.5 Å, Ga₂ at 2.9 Å, which ranks 0.22 J/m² behind: valence offset +1.24 eV, conduction offset −0.10 eV, dipole +0.42 eV and work of separation 1.16 J/m², with a bare ionisation energy of 5.00 eV for InGaP₂ and In–O nearest across (its joined cell's furthest atom, of In, moved 0.91 Å)", "in the same DFT with Pb₂ZrTiO₆ ending in Pb₂O₂, ZrTiO₄ at 2.1 Å, which ranks 0.38 J/m² behind: valence offset +1.45 eV, conduction offset +0.12 eV, dipole +1.29 eV and work of separation 0.90 J/m², with a bare ionisation energy of 5.60 eV for Pb₂ZrTiO₆ and Ga–O nearest across (its joined cell's furthest atom, of Ga, moved 0.57 Å)"], "bonding": "shortest distance across 1.88 Å (Ga–O, the film's atom first); contacts within 1.17 times their covalent radii and 0.7 Å of both atoms' shortest: Ga–O 3.0 per nm² at 1.88 Å, P–Zr 3.0 per nm² at 2.80 Å, P–Ti 3.0 per nm² at 2.82 Å", "structure": {"cell_A": [[5.772, 0.0, 0.0], [-0.177, 5.769, 0.0], [0.0, 0.0, 53.76]], "symbols": "O Pb Pb O Zr Ti O O O O O Pb Pb O Zr Ti O O O O O Pb Pb O Zr Ti O O O O O Pb Pb O Zr Ti O O O O O Pb Pb O Zr Ti O O O O Ga P P In In P P Ga Ga P P In In P P Ga Ga P P In In P P Ga Ga P P In In P P Ga", "substrate_atoms": 50, "positions_from_the_learned_potential_A": [[4.8, 1.56, 6.55], [4.1, 3.86, 6.65], [1.29, 1.42, 6.58], [1.71, 3.7, 6.68], [4.5, 1.13, 8.54], [1.47, 4.09, 8.5], [3.43, 2.86, 8.6], [-0.03, 5.16, 8.44], [2.82, 5.53, 8.47], [0.63, 2.26, 8.64], [1.75, 3.92, 10.51], [1.43, 1.33, 10.66], [4.19, 4.09, 10.6], [4.72, 1.11, 10.63], [1.51, 4.14, 12.59], [4.49, 1.24, 12.59], [0.11, 5.5, 12.59], [3.18, 2.52, 12.59], [0.28, 2.45, 12.59], [3.16, 5.42, 12.59], [4.69, 1.05, 14.54], [4.25, 4.28, 14.6], [1.45, 1.39, 14.6], [1.72, 3.93, 14.66], [4.48, 1.25, 16.61], [1.52, 4.12, 16.61], [3.08, 2.61, 16.61], [0.2, 5.4, 16.61], [3.07, 5.33, 16.61], [0.36, 2.53, 16.61], [1.72, 3.93, 18.56], [1.45, 1.39, 18.62], [4.25, 4.28, 18.62], [4.69, 1.05, 18.68], [1.54, 4.13, 20.62], [4.5, 1.28, 20.62], [0.04, 5.41, 20.67], [3.22, 2.57, 20.62], [0.32, 2.41, 20.52], [3.1, 5.49, 20.7], [4.76, 1.19, 22.59], [4.48, 4.34, 22.64], [1.5, 1.37, 22.7], [1.45, 3.81, 22.68], [4.38, 1.27, 24.62], [1.57, 4.23, 24.51], [2.99, 2.6, 24.53], [0.19, 5.42, 24.48], [2.98, 5.41, 24.36], [0.24, 2.61, 24.89], [3.08, 5.5, 47.21], [4.66, 3.98, 47.16], [1.68, 1.27, 47.16], [3.17, 2.62, 45.54], [0.19, 5.51, 45.54], [1.67, 4.06, 44.04], [4.66, 1.19, 44.04], [3.08, 5.51, 42.76], [0.28, 2.62, 42.76], [4.57, 4.06, 41.5], [1.77, 1.18, 41.5], [3.17, 2.62, 39.97], [0.19, 5.51, 39.97], [1.68, 4.07, 38.48], [4.65, 1.18, 38.48], [3.08, 5.51, 37.19], [0.28, 2.62, 37.19], [4.57, 4.06, 35.93], [1.77, 1.18, 35.93], [3.17, 2.62, 34.4], [0.19, 5.51, 34.4], [1.68, 4.07, 32.92], [4.65, 1.18, 32.92], [3.08, 5.51, 31.62], [0.28, 2.62, 31.62], [4.58, 4.06, 30.38], [1.77, 1.19, 30.37], [3.16, 2.65, 28.83], [0.23, 5.47, 28.84], [1.8, 4.19, 27.29], [4.55, 1.05, 27.38], [0.31, 2.6, 26.77]], "relaxed_positions_A": [[4.8, 1.56, 6.55], [4.1, 3.86, 6.65], [1.29, 1.42, 6.58], [1.71, 3.7, 6.68], [4.5, 1.13, 8.54], [1.47, 4.09, 8.5], [3.43, 2.86, 8.6], [-0.03, 5.16, 8.44], [2.82, 5.53, 8.47], [0.63, 2.26, 8.64], [1.75, 3.92, 10.51], [1.43, 1.33, 10.66], [4.19, 4.09, 10.6], [4.72, 1.11, 10.63], [1.51, 4.14, 12.59], [4.49, 1.24, 12.59], [0.11, 5.5, 12.59], [3.18, 2.52, 12.59], [0.28, 2.45, 12.59], [3.16, 5.42, 12.59], [4.69, 1.05, 14.54], [4.25, 4.28, 14.6], [1.45, 1.39, 14.6], [1.72, 3.93, 14.66], [4.48, 1.25, 16.61], [1.52, 4.12, 16.61], [3.08, 2.61, 16.61], [0.2, 5.4, 16.61], [3.07, 5.33, 16.61], [0.36, 2.53, 16.61], [1.72, 3.93, 18.56], [1.45, 1.39, 18.62], [4.25, 4.28, 18.62], [4.69, 1.05, 18.68], [1.53, 4.13, 20.61], [4.51, 1.28, 20.62], [0.06, 5.44, 20.67], [3.21, 2.56, 20.62], [0.3, 2.42, 20.51], [3.11, 5.48, 20.7], [4.76, 1.22, 22.59], [4.46, 4.3, 22.65], [1.49, 1.35, 22.68], [1.44, 3.8, 22.68], [4.38, 1.26, 24.61], [1.55, 4.21, 24.5], [2.98, 2.6, 24.54], [0.18, 5.42, 24.48], [2.98, 5.4, 24.33], [0.23, 2.63, 24.89], [3.09, 5.51, 47.24], [4.67, 3.99, 47.19], [1.7, 1.27, 47.19], [3.18, 2.63, 45.56], [0.21, 5.51, 45.56], [1.69, 4.06, 44.07], [4.68, 1.19, 44.07], [3.1, 5.51, 42.78], [0.3, 2.62, 42.78], [4.58, 4.07, 41.53], [1.79, 1.18, 41.53], [3.18, 2.63, 39.99], [0.21, 5.51, 39.99], [1.7, 4.07, 38.51], [4.67, 1.19, 38.51], [3.1, 5.51, 37.21], [0.3, 2.62, 37.21], [4.58, 4.07, 35.96], [1.79, 1.18, 35.96], [3.18, 2.63, 34.42], [0.21, 5.51, 34.42], [1.7, 4.07, 32.94], [4.67, 1.19, 32.94], [3.1, 5.51, 31.65], [0.3, 2.62, 31.65], [4.59, 4.06, 30.4], [1.78, 1.19, 30.39], [3.18, 2.64, 28.85], [0.24, 5.47, 28.86], [1.83, 4.19, 27.3], [4.57, 1.05, 27.4], [0.33, 2.6, 26.77]], "largest_force_eV_per_A": 0.041}, "notes_on_the_results": {"warnings": ["InGaP₂'s bare levels, and so the dipole, are those of its partly filled plane, and may be far from a real surface's. So may the line-up, where the crystals hardly bond.", "The comparison with measurements had no search of the whole zone, and took every spin–orbit shift from r²SCAN, so it doesn't test how the edges of Pb₂ZrTiO₆ are found here."]}, "run_times": ["structure search with the learned potential PET-MAD and D3 (82 atoms): 244 s on 16 vCPUs (AMD EPYC).", "r²SCAN+rVV10 potentials and edges of a bulk crystal in our DFT code, 2 runs (4 to 10 atoms): 5 to 7 s each on 16 vCPUs (AMD EPYC).", "HSE06 band edges of a bulk crystal in our DFT code, 2 runs (4 to 10 atoms): 8 to 39 s each on 16 vCPUs (AMD EPYC, Intel Xeon).", "r²SCAN+rVV10 relaxation of a slab in our DFT code, 7 runs (32 to 82 atoms): 20 to 287 s each on 16 vCPUs (AMD EPYC, Intel Xeon).", "r²SCAN+rVV10 single point of a slab in our DFT code, 7 runs (32 to 82 atoms): 22 to 92 s each on 16 vCPUs (AMD EPYC, Intel Xeon).", "HSE06 band edges of Pb₂ZrTiO₆, at listed points and over the zone, in our DFT code (10 atoms): 21 s on 16 vCPUs (AMD EPYC).", "HSE06 band edges of Pb₂ZrTiO₆ over the zone, without and with spin–orbit coupling, each started from r²SCAN, in our DFT code (10 atoms): 351 s on 16 vCPUs (Intel Xeon).", "HSE06 band edges of InGaP₂, at listed points and over the zone, in our DFT code (4 atoms): 10 s on 16 vCPUs (Intel Xeon)."]}